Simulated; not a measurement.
{"formula": "Li3CmS3", "space_group": "R-3", "property": "Bader charges", "method": {"name": "r²SCAN, with Bader's analysis of the density", "program": "our DFT code", "known_error": "In our tests on over 100 crystals, our DFT code's and VASP's mean charges of an element differed by 0.01 e in the median, and by about 0.3 e at most, in perchlorates, where our DFT code's match a calculation with all the electrons."}, "notes": ["A Bader charge is not an oxidation state: in a salt it's usually smaller, and in an alloy it also counts how the atoms share the space.", "Our own script averages the atoms' charges, and gives any maximum of the density on a bond between two like atoms of a non-metal or metalloid to those atoms.", "The values leave out spin–orbit coupling.", "The remaining notes are on the crystal's structure and ground state.", "Nearly all the compounds of Cm from which the hull is built are copies of like elements' compounds, so a missing competing phase is likelier than usual.", "The gap in r²SCAN is typically 20 to 30% too narrow, by our tests.", "With spin–orbit coupling a gap in r²SCAN is usually too narrow, so it needn't be nearer the real one than the gap without.", "r²SCAN can choose the wrong magnetic order, or give one to a crystal that really has none."], "values": {"mean_charges_e": {"Li": 0.88, "Cm": 1.85, "S": -1.5}, "mean_basin_volumes_Å3": {"Li": 3.7, "Cm": 19.5, "S": 36.3}}, "structure": {"cell": {"a": 7.04, "c": 19.613}, "sites": [["Li", "18f", 0.0101, 0.3062, 0.1223], ["Cm", "6c", 0, 0, 0.3335], ["S", "18f", 0.0041, 0.3641, 0.915]], "relaxed_in": "r²SCAN", "starting_structure": "a guess, made by putting other elements into another crystal's structure, with its cell estimated from like compounds, by learned potentials and a fit to DFT's volumes"}, "ground_state": {"method": "r²SCAN", "program": "our DFT code", "energy_above_hull_meV_per_atom": 12, "magnetic_order": "antiferromagnetic"}, "run_times": {"this_property": ["Our DFT code, r²SCAN single point with Bader charges (14 atoms, 162 k-points, spin-polarised): 19 s on 16 vCPUs (AMD EPYC)."]}}